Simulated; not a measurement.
{"formula": "CaRuIrC2", "space_group": "I-4m2", "property": "plasma frequency and Fermi velocity", "method": {"name": "r²SCAN", "program": "The DFT code and BoltzTraP2 26.3.1", "known_error": "In our tests on 28 metals, its plasma frequencies missed the measured ones by 13% in the median and were mostly too high, most of all in the magnets Fe and FeSn, at 1.7 and 2.6 times the measured."}, "notes": ["BoltzTraP2 interpolated the bands from 264 irreducible k-points. The sums over the Fermi surface are at 300 K, without spin–orbit coupling. The plasma frequency is Drude's, unscreened. All electrons are taken to have one mean free path λ, which isn't calculated. Correlations that make electrons heavier are left out."], "values": {"plasma_frequency_eV": 3.89, "rms_fermi_velocity_1e5_m_per_s": 4.54, "resistivity_times_mean_free_path_1e-16_ohm_m2": 16.3, "lowest_plasma_frequency_eV": 3.67, "highest_plasma_frequency_eV": 3.99, "resistivity_times_mean_free_path_along_best_axis_1e-16_ohm_m2": 15.5, "resistivity_times_mean_free_path_along_worst_axis_1e-16_ohm_m2": 16.8}, "structure": {"cell": {"a": 3.753, "c": 10.117}, "sites": [["Ca", "2a", 0, 0, 0], ["Ru", "2c", 0, 0.5, 0.25], ["Ir", "2d", 0, 0.5, 0.75], ["C", "4e", 0, 0, 0.3386]], "relaxed_in": "r²SCAN", "starting_structure": "a guess, made by putting other elements into a structure that a learned potential had relaxed, and scaling its cell"}, "ground_state": {"method": "r²SCAN", "program": "dft", "energy_above_hull_meV_per_atom": 369, "magnetic_order": "none"}, "notes_on_the_results": {"notes": ["The plasma frequency is 3.99 eV in the ab plane and 3.67 along c, with a root mean square of 3.89. On their own k-mesh, these sums have 0.40 states per eV and atom at the Fermi level.", "The resistivity times λ is 16.8 × 10⁻¹⁶ Ω m² in the ab plane and 15.5 along c, with a harmonic mean of 16.3."]}, "run_times": {"this_property": ["r²SCAN single point with band energies, 3 runs (5 atoms, 800 k-points): from 15 s (bands at 100 k-points) to 27 s (bands at 320 k-points) on 4 vCPUs (AMD EPYC), summing to 60 s.", "BoltzTraP2, band interpolation and Boltzmann transport, 2 runs (5 atoms, 6 bands): 4 s (100 irreducible k-points) and 4 s (264 irreducible k-points) on 4 vCPUs (AMD EPYC).", "Together these used 4.5 vCPU-minutes."]}}